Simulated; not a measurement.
{"series": "Adsorption of the hydrides of group 15 on amorphous Al₂O₃ with 7.2 OH per nm²", "what_changes": "the element", "about": "These values are gathered from the members' own records, and the series may have further members that aren't given here. A pair of members is compared in the methods that have both. The methods disagree on it if two put it in opposite orders, each by more than any stated margin, and it's otherwise too close to tell if one is within that margin. Signs are counted likewise. A percentage is null where the mean size is within the margin. Agreement between methods doesn't show that they're right.", "quantities": [{"quantity": "adsorption energy, in eV", "methods_and_checks": ["Plane-wave PAW DFT, with one adsorbate in a periodic slab's cell. A learned potential proposed the poses, r²SCAN+rVV10 relaxed the best, and the other functionals took its lowest structure, which they relaxed again on metals and left as it was elsewhere, so another form may be lower in them. Each value is for the lowest structure found in which the adsorbate stays whole, counted from the clean slab and the free adsorbate, and is negative for binding. A member that reacted in every start, or in effect in its lowest structure, is missing. Reactions weren't searched for and no barrier was calculated, so a member with no remark on a lower product may be only metastable too. Members can also differ in their cell, as each one's coverage shows, and unlike surfaces in their slab's thickness and in how fully they're ended."], "members": [{"member": "NH3", "note": "0.9 per nm²; N bonded to the surface's Al at 2.04 Å; counted from a metastable form of the clean slab; its class is unchecked against measurements", "r²SCAN+rVV10": -1.23, "rev-vdW-DF2": -1.14, "RPBE-D3": -1.1, "HSE06-D3": -1.18, "ωB97M-V": -1.22}, {"member": "PH3", "note": "0.9 per nm²; P bonded to the surface's Al at 2.64 Å; counted from a metastable form of the clean slab; its class is unchecked against measurements", "r²SCAN+rVV10": -0.5, "rev-vdW-DF2": -0.46, "RPBE-D3": -0.47, "HSE06-D3": -0.57, "ωB97M-V": -0.49}, {"member": "AsH3", "note": "0.9 per nm²; no bond to the surface; counted from a metastable form of the clean slab; its class is unchecked against measurements", "r²SCAN+rVV10": -0.4, "rev-vdW-DF2": -0.34, "RPBE-D3": -0.37, "HSE06-D3": -0.48, "ωB97M-V": -0.41}], "agreement": {"margin": 0.05, "all methods": {"on_each_member's_sign": {"agree": 3, "disagree": 0}, "on_each_pair's_order": {"agree": 3, "disagree": 0}}, "rev-vdW-DF2 against r²SCAN+rVV10": {"on_each_member's_sign": {"agree": 3, "disagree": 0}, "on_each_pair's_order": {"agree": 3, "disagree": 0}, "mean_difference": 0.0633, "mean_absolute_difference_as_percent_of_the_mean_size": 8.9, "mean_absolute_difference_in_changes_between_members_as_percent_of_their_mean_size": 6.0}, "RPBE-D3 against r²SCAN+rVV10": {"on_each_member's_sign": {"agree": 3, "disagree": 0}, "on_each_pair's_order": {"agree": 3, "disagree": 0}, "mean_difference": 0.0633, "mean_absolute_difference_as_percent_of_the_mean_size": 8.9, "mean_absolute_difference_in_changes_between_members_as_percent_of_their_mean_size": 12.0}, "HSE06-D3 against r²SCAN+rVV10": {"on_each_member's_sign": {"agree": 3, "disagree": 0}, "on_each_pair's_order": {"agree": 3, "disagree": 0}, "mean_difference": -0.0333, "mean_absolute_difference_as_percent_of_the_mean_size": 9.4, "mean_absolute_difference_in_changes_between_members_as_percent_of_their_mean_size": 15.7}, "ωB97M-V against r²SCAN+rVV10": {"on_each_member's_sign": {"agree": 3, "disagree": 0}, "on_each_pair's_order": {"agree": 3, "disagree": 0}, "mean_difference": 0.00333, "mean_absolute_difference_as_percent_of_the_mean_size": 1.4, "mean_absolute_difference_in_changes_between_members_as_percent_of_their_mean_size": 2.4}}}]}